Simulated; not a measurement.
{"series": "Adsorption of O2 on rutile TiO₂(110)", "what_changes": "how the surface is ended", "about": "These values are gathered from the members' own records, and the series may have further members that aren't given here. A pair of members is compared in the methods that have both. The methods disagree on it if two put it in opposite orders, each by more than any stated margin, and it's otherwise too close to tell if one is within that margin. Signs are counted likewise. A percentage is null where the mean size is within the margin. Agreement between methods doesn't show that they're right.", "quantities": [{"quantity": "adsorption energy, in eV", "methods_and_checks": ["Plane-wave PAW DFT, with one adsorbate in a periodic slab's cell. A learned potential proposed the poses, r²SCAN+rVV10 relaxed the best, and the other functionals took its lowest structure, which they relaxed again on metals and left as it was elsewhere, so another form may be lower in them. Each value is for the lowest structure found in which the adsorbate stays whole, counted from the clean slab and the free adsorbate, and is negative for binding. A member that reacted in every start, or in effect in its lowest structure, is missing. Reactions weren't searched for and no barrier was calculated, so a member with no remark on a lower product may be only metastable too. Members can also differ in their cell, as each one's coverage shows, and unlike surfaces in their slab's thickness and in how fully they're ended."], "members": [{"member": "bare rutile TiO₂(110)", "note": "0.9 per nm²; O bonded to the surface's Ti at 2.56 Å; its class is unchecked against measurements", "r²SCAN+rVV10": -0.28, "rev-vdW-DF2": -0.2, "RPBE-D3": -0.11, "HSE06-D3": -0.2, "ωB97M-V": -0.26}, {"member": "chlorinated rutile TiO₂(110), with 2.6 terminal Cl and 2.6 bridging Cl per nm²", "note": "0.9 per nm²; O partly bonded to the surface's Ti at 2.76 Å; its class is unchecked against measurements", "r²SCAN+rVV10": -0.24, "rev-vdW-DF2": -0.16, "RPBE-D3": -0.08, "HSE06-D3": -0.17, "ωB97M-V": -0.23}, {"member": "fluorinated rutile TiO₂(110), with 5.2 terminal F and 5.2 bridging F per nm²", "note": "0.9 per nm²; no bond to the surface; counted from a metastable form of the clean slab; its class is unchecked against measurements", "r²SCAN+rVV10": -0.13, "rev-vdW-DF2": -0.08, "RPBE-D3": -0.08, "HSE06-D3": -0.1, "ωB97M-V": -0.11}], "agreement": {"margin": 0.05, "all methods": {"on_each_member's_sign": {"agree": 3, "disagree": 0}, "on_each_pair's_order": {"agree": 0, "disagree": 0, "too_close_to_tell": 3}}, "rev-vdW-DF2 against r²SCAN+rVV10": {"on_each_member's_sign": {"agree": 3, "disagree": 0}, "on_each_pair's_order": {"agree": 2, "disagree": 0, "too_close_to_tell": 1}, "mean_difference": 0.07, "mean_absolute_difference_as_percent_of_the_mean_size": 32.3, "mean_absolute_difference_in_changes_between_members_as_percent_of_their_mean_size": 20.0}, "RPBE-D3 against r²SCAN+rVV10": {"on_each_member's_sign": {"agree": 3, "disagree": 0}, "on_each_pair's_order": {"agree": 0, "disagree": 0, "too_close_to_tell": 3}, "mean_difference": 0.127, "mean_absolute_difference_as_percent_of_the_mean_size": 58.5, "mean_absolute_difference_in_changes_between_members_as_percent_of_their_mean_size": 80.0}, "HSE06-D3 against r²SCAN+rVV10": {"on_each_member's_sign": {"agree": 3, "disagree": 0}, "on_each_pair's_order": {"agree": 2, "disagree": 0, "too_close_to_tell": 1}, "mean_difference": 0.06, "mean_absolute_difference_as_percent_of_the_mean_size": 27.7, "mean_absolute_difference_in_changes_between_members_as_percent_of_their_mean_size": 33.3}, "ωB97M-V against r²SCAN+rVV10": {"on_each_member's_sign": {"agree": 3, "disagree": 0}, "on_each_pair's_order": {"agree": 2, "disagree": 0, "too_close_to_tell": 1}, "mean_difference": 0.0167, "mean_absolute_difference_as_percent_of_the_mean_size": 7.7, "mean_absolute_difference_in_changes_between_members_as_percent_of_their_mean_size": 6.7}}}]}